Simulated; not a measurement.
{"formula": "BaGe2O2N2", "space_group": "Pbcn", "property": "effective masses", "method": {"name": "r²SCAN without spin–orbit coupling or phonons, as the bare bands' conductivity masses, averaged over each edge's carriers at 300 K", "program": "The DFT code and BoltzTraP2 26.3.1", "known_error": "In our tests against HSE06 with spin–orbit coupling, r²SCAN's mean masses were 8% off for the electrons of 12 semiconductors and 13% off for the holes of nine, which were mostly too light."}, "notes": ["A carrier's mass is the harmonic mean over directions.", "The distance to the next band is the least at one k-point, among the states within 0.1 eV of the edge.", "Coordinates of k are in the reciprocal axes of the conventional cell.", "The remaining notes are on the crystal's structure and ground state.", "The gap in r²SCAN is typically 20 to 30% too narrow, by our tests."], "values": {"electron_mass_mₑ": 0.67, "electron_masses_by_direction_mₑ": {"along c": 0.46, "along b": 0.46, "along a": 6.1}, "electron_density_of_states_mass_mₑ": 0.99, "effective_density_of_conduction_states_at_300_K_per_cm3": 2.5e+19, "conduction_bottom_at": "Γ", "distance_to_the_next_conduction_band_eV": 0.0, "hole_mass_mₑ": 2.0, "hole_masses_by_direction_mₑ": {"along c": 1.5, "along a": 1.8, "along b": 3.0}, "hole_density_of_states_mass_mₑ": 2.6, "effective_density_of_valence_states_at_300_K_per_cm3": 1e+20, "valence_top_at": "near k = (0, 0.13, 0)", "distance_to_the_next_valence_band_eV": 0.0}, "structure": {"cell": {"a": 14.937, "b": 5.467, "c": 5.028}, "sites": [["Ba", "4c", 0, 0.2385, 0.25], ["Ge", "8d", 0.1966, 0.3307, 0.691], ["O", "8d", 0.0873, 0.2419, 0.7561], ["N", "8d", 0.2115, 0.3572, 0.3266]], "relaxed_in": "r²SCAN", "starting_structure": "a guess, made by putting other elements into another crystal's structure, and relaxing or resizing it with learned potentials"}, "ground_state": {"method": "r²SCAN", "program": "dft", "energy_above_hull_meV_per_atom": 1, "magnetic_order": "none"}, "run_times": {"this_property": ["r²SCAN single point with band energies, 6 runs (28 atoms, 24 k-points): from 13 s (bands at 33 k-points) to 47 s (bands at 320 k-points) on 16 vCPUs, summing to 3.2 min.", "r²SCAN single point with band energies (28 atoms, 24 k-points, bands at 1 k-point): 19 s on 4 vCPUs (AMD EPYC).", "BoltzTraP2, band interpolation and Boltzmann transport (28 atoms, 11 bands, 464 irreducible k-points): 12 s on 4 vCPUs (AMD EPYC).", "Together these used 54 vCPU-minutes."]}}